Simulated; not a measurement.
{"property": "ideal tensile strength", "host": "W", "host_structure": "bcc", "load": "tension along [1 0 0]", "guest": "Li on 1 of 16 W sites", "cell": "W15Li", "series": ["The ideal strength of bcc W in tension along [1 0 0], with a guest on 1 of 16 W sites", "The ideal strength of bcc W in tension along [1 0 0], by its share of Li on W sites"], "definition": "The crystal is stretched along [1 0 0], which is z, with its atoms and the other five stresses relaxed. The x axis is along [0 1 0]. The guests form an ordered, neutral superlattice, whether or not so much would dissolve. Its planes of guests can set the peak, so a random solution's strength may be quite different. The ideal strength is the first peak of the true stress against the engineering strain, along a path that keeps the cell's periodicity and the symmetry that the load leaves. It is an upper bound for a crystal with no defects, and real ones usually fail far below it.", "method": "r²SCAN, PBEsol and RPBE each relaxed the crystal and followed its own path, in VASP 6.6.1 (a patched build), in a cell of 16 atoms with 432 k-points and Methfessel–Paxton smearing of 0.2 eV. All values are from plane waves to 600 eV and the PAW datasets W_sv_GW and Li_sv_GW. Stresses were corrected for the basis's Pulay stress. An optimiser of ours relaxed whatever the load's symmetry leaves free, until what was left should change the stress by about 1% or 0.02 GPa, though a point, even the peak, can be some 6% high where the crystal is about to give way. The highest point was then nudged, within that symmetry, and relaxed again more tightly. A fall of under 2% or 0.12 GPa isn't counted as a peak. The peak is the highest calculated point, so its strain can be off by half a step, and its stress can be about 2% low. The runs had no spin, and at the highest stress a start from parallel moments found no lower state. With no load, the cell was also relaxed from a shake, which found nothing over 0.015 eV lower. The pure host's path, on its own usual k-mesh, was tested near its highest stress, and further back if it was unstable there. The test took the phonons by finite displacements (Phonopy), at the 32 wavevectors of a supercell of 32 atoms with 216 k-points, and long waves in every direction from the elastic constants under that stress. It misses instabilities at other wavevectors, and any that has healed by that strain. Wavevectors are in the conventional cell's reciprocal vectors. There is no spin–orbit coupling, zero-point motion or temperature.", "known_errors": "Values of this sort haven't been checked against measurements. In a sample of cases, a finer k-mesh with less smearing moved most peaks by under 1%, but several metals' by up to 7%. Where a curve pauses, the mesh can also decide whether that pause counts as the first peak, and so change the value severalfold. Single points in a second code, our DFT code, on the same structures gave most peak stresses within 2%, and all over 1 GPa within 6%. A metal's first slope is less certain than its peak. In tests of a metal with a guest, the finer mesh moved changes from the pure host of under 20% by up to 2 percentage points, so a smaller change means little.", "peak_stress_GPa": {"r2SCAN": 28.2, "PBEsol": 26.3, "RPBE": 24.1}, "agreement": "The methods span 4.1 GPa, or 16% of their mean size.", "strain_at_the_peak_percent": {"r2SCAN": 15.0, "PBEsol": 15.0, "RPBE": 15.0}, "how_the_path_ends": {"r2SCAN, PBEsol and RPBE": "The stress passes through a smooth peak."}, "earlier_instability": "Whether a distortion that the path forbids sets in earlier wasn't tested. In r²SCAN, in the pure host, no tested phonon or long wave is clearly unstable at a strain of 12.5%, where the stress is 96% of its highest.", "pure_host_peak_stress_on_the_same_k_points_GPa": {"r2SCAN": 32.3, "PBEsol": 29.8, "RPBE": 27.4}, "change_from_the_pure_host_percent": {"r2SCAN": -12.8, "PBEsol": -12.0, "RPBE": -12.0}, "agreement_on_the_change": "The methods agree on the sign. They span 0.8 percentage points, or 7% of their mean size.", "unstrained_crystal": {"space_group": "Pm-3m (221)", "conventional_cell_to_which_the_indices_refer_as_a_mean_over_the_supercell": {"r2SCAN": {"a_ang": 3.154}, "PBEsol": {"a_ang": 3.14}, "RPBE": {"a_ang": 3.183}}, "volume_that_the_guest_adds_good_to_about_1_r2SCAN_ang3": -3.0, "structure_r2SCAN": {"cell_ang": [[0.0, 6.308, 0.0], [6.308, 0.0, 0.0], [0.0, 0.0, -6.308]], "atoms_ang": ["W 1.578 4.731 -4.731", "W 4.731 1.578 -4.731", "W 0.000 0.000 -3.154", "W 1.578 1.578 -1.578", "W 3.154 0.000 0.000", "W 0.000 3.154 0.000", "W 1.578 1.578 -4.731", "W 3.154 3.154 -3.154", "W 4.731 1.578 -1.578", "W 1.578 4.731 -1.578", "W 3.154 3.154 0.000", "W 4.731 4.731 -4.731", "W 0.000 3.154 -3.154", "W 3.154 0.000 -3.154", "W 4.731 4.731 -1.578", "Li 0.000 0.000 0.000"]}}, "path_r2SCAN": {"columns": ["strain_percent", "stress_GPa", "energy_meV_per_atom", "volume_change_percent", "strain_along_x_percent", "strain_along_y_percent", "the_W–W_bond_that_stretches_most_ang"], "rows": ["0.0 | 0.04 | 0.0 | 0.0 | 0.0 | 0.0 | 3.156", "1.0 | 3.68 | 1.8 | 0.4 | -0.3 | -0.3 | 3.191", "2.5 | 8.74 | 10.9 | 1.1 | -0.7 | -0.7 | 3.244", "5.0 | 16.1 | 40.9 | 2.1 | -1.4 | -1.4 | 3.334", "7.5 | 21.7 | 86.0 | 3.1 | -2.1 | -2.1 | 3.424", "10.0 | 25.2 | 141.0 | 3.9 | -2.8 | -2.8 | 3.511", "12.5 | 27.2 | 201.6 | 4.4 | -3.7 | -3.7 | 3.593", "15.0 | 28.2 | 264.3 | 4.9 | -4.5 | -4.5 | 3.677", "17.5 | 27.5 | 326.3 | 5.0 | -5.5 | -5.5 | 3.743"]}, "path_PBEsol_strain_percent_and_stress_GPa": "0.0 -0.01; 1.0 3.69; 2.5 8.7; 5.0 15.8; 7.5 21.1; 10.0 24.4; 12.5 26.1; 15.0 26.3; 16.2 25.8; 17.5 24.6", "path_RPBE_strain_percent_and_stress_GPa": "0.0 0.0; 1.0 3.27; 2.5 7.79; 5.0 14.2; 7.5 19.2; 10.0 22.2; 12.5 23.8; 15.0 24.1; 16.2 23.8; 17.5 23.0", "at_the_highest_stress_r2SCAN": {"space_group": "P4/mmm (123)", "stresses_xx_yy_zz_yz_xz_xy_GPa_tension_positive": [-0.01, -0.01, 28.2, 0.0, 0.0, 0.0], "bonds_in_the_cell_with_their_lengths_unstrained_and_here_ang": ["4 W–W: 3.16 to 3.68", "2 W–Li: 3.15 to 3.63", "6 W–W: 3.15 to 3.63", "4 W–W: 3.15 to 3.58", "8 W–W: 2.73 to 2.82", "16 W–W: 2.73 to 2.81", "8 W–Li: 2.73 to 2.81", "4 more sets", "12 W–W: 3.15 to 3.01", "4 W–Li: 3.15 to 3.01", "8 W–W: 3.16 to 3.00"], "structure": {"cell_ang": [[0.0, 6.025, 0.0], [6.025, 0.0, 0.0], [0.0, 0.0, -7.255]], "atoms_ang": ["W 1.499 4.525 -5.416", "W 4.525 1.499 -5.416", "W 0.000 0.000 -3.627", "W 1.499 1.499 -1.839", "W 3.012 0.000 0.000", "W 0.000 3.012 0.000", "W 1.499 1.499 -5.416", "W 3.012 3.012 -3.627", "W 4.525 1.499 -1.839", "W 1.499 4.525 -1.839", "W 3.012 3.012 0.000", "W 4.525 4.525 -5.416", "W 0.000 3.012 -3.627", "W 3.012 0.000 -3.627", "W 4.525 4.525 -1.839", "Li 0.000 0.000 0.000"]}}, "run_times": ["r²SCAN relaxation of the crystal, in VASP, 2 runs (1 atoms): 32 to 237 s each on 16 vCPUs (AMD EPYC).", "r²SCAN relaxations of the crystal with its guest, in VASP (16 atoms): 1,729 s on 32 vCPUs (AMD EPYC).", "r²SCAN relaxations along the path, in VASP, 4 runs (16 atoms): 656 to 1,477 s each on 32 vCPUs (AMD EPYC).", "r²SCAN relaxations along the path, in VASP, 2 runs (1 atoms): 268 to 558 s each on 16 vCPUs (AMD EPYC, Intel Xeon).", "r²SCAN phonons and stiffness of the unstrained crystal, in VASP (32 atoms): 3,227 s on 32 vCPUs (AMD EPYC).", "r²SCAN phonons and stiffness of the strained crystal, in VASP (32 atoms): 3,021 s on 32 vCPUs (AMD EPYC).", "r²SCAN single point at the peak, and a trial of moments, in VASP (16 atoms): 1,061 s on 32 vCPUs (Intel Xeon).", "PBEsol relaxation of the crystal, in VASP (16 atoms): 189 s on 32 vCPUs (Intel Xeon).", "PBEsol relaxations along the path, in VASP, 2 runs (16 atoms): 932 to 1,271 s each on 32 vCPUs (AMD EPYC, Intel Xeon).", "PBEsol relaxation of the crystal, in VASP (1 atoms): 34 s on 16 vCPUs (Intel Xeon).", "PBEsol relaxations along the path, in VASP (1 atoms): 265 s on 16 vCPUs (AMD EPYC).", "RPBE relaxation of the crystal, in VASP (16 atoms): 309 s on 32 vCPUs (Intel Xeon).", "RPBE relaxations along the path, in VASP, 2 runs (16 atoms): 1,273 to 1,658 s each on 32 vCPUs (AMD EPYC).", "RPBE relaxation of the crystal, in VASP (1 atoms): 74 s on 16 vCPUs (AMD EPYC).", "RPBE relaxations along the path, in VASP (1 atoms): 141 s on 16 vCPUs (Intel Xeon)."]}